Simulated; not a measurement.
{"film": "amorphous InGaZnO₄ of low density (4.75 g/cm³)", "defect": "an oxygen vacancy", "series": "Oxygen vacancies in amorphous InGaZnO₄ of low density (4.75 g/cm³), from site to site", "method": "Plane-wave PAW DFT in our DFT code, at the one k-point (¼, ¼, ¼) and at the film's own fixed lattice. r²SCAN found the structures, with the middle of a smooth cutoff at 330 eV in the searches and then at 540 eV. HSE06, DD-PBE0 and HISS are single points at those structures, at 510 eV. DD-PBE0 has 1/ε∞ = 0.337 of exact exchange, by the film's calculated ε∞, and HISS is a double range-separated hybrid. An even number of electrons was relaxed without spin, and then tested for a lower magnetic state in r²SCAN, but in the hybrids only at saddles with a narrow gap. \"HSE06, relaxed\" is no single point, but has each structure converged again in HSE06. At each charge DFT relaxed starting structures about the site, and for a full shell that stayed there a learned potential proposed more. The lowest form at the site was taken, which needn't be the lowest in the cell. Where hops were searched, it then settled, step by step, into any lower minimum that it reaches with its electrons kept, either over less than 0.2 eV or, if that minimum is no hop away, by a way no higher than its lowest hop. Values are for the settled form unless they say otherwise. A vacancy lies at that O site of the perfect film which is left over when all O are matched to those by the least movement, so it can move while trapped electrons stay on some of the same metals. An ionised one often settles at another site, and its main level then includes that move. Annealing, which wasn't done, would let an ionised one find lower sites and the glass close up further about it, and so raise its levels. A hop moves an O or H by over 1.5 Å to another site, or changes what an H is bonded to. It keeps any trapped electrons at every minimum and saddle on its way, and in r²SCAN has a barrier back of at least 0.15 eV. Its barrier is r²SCAN's highest saddle over the start, with no zero-point energy or correction for images. Where it has several, those within 0.1 eV of that one were tested too, and some lower ones, as where its prefactor is large. Its rate adds the waiting time over any of them that lengthens the wait by a quarter or more in some method. An untested one may still be the slowest. A rate is along that one way, and counts no time in any minimum but the start. A hop's end may fall further. A single hop may be undone, so these aren't the activation energies of diffusion. Climbing-image nudged elastic bands (NEBs) ran towards the likeliest neighbouring minima. A saddle was sought at each hump, and any that converged was relaxed down both sides, until saddles, or NEBs with no hump, joined the two ends, or a few rounds had run. The lowest hops found are given, with each sort of end in turn. Rates are from harmonic transition-state theory with quantum modes and no thermal expansion, times Skodje and Truhlar's tunnelling factor for a parabolic barrier. A prefactor is one saddle's rate divided by exp(−barrier/kT), so it includes the zero-point energy, which the barrier leaves out. Every method's rate has r²SCAN's prefactor, in which any other mode within 15 cm⁻¹ of zero counts as 15. The modes are the whole cell's, at the lower cutoff. Structures and charges are r²SCAN's. In, Ga and Zn count as bonded to O within 2.65, 2.35 and 2.5 Å, and to H within 2.45, 2.2 and 2.25. A bond to O is broken or made if it passes that by 0.15 Å on both sides. Coordinates are in Å from the O, the vacant site, the H or the middle of two H.", "film's_making": "The film is modelled by 8 cubic, periodic and stoichiometric cells of 168 atoms, with no surface and no hydrogen of their own. A learned potential cooled each from a melt, at 10 K/ps from 1,900 to 700 K, in a swollen box that it then released, which left it less dense, with wider voids. r²SCAN relaxed the cells to zero pressure, though a cube keeps a shear stress of about 1 GPa, and aged them: it put a vacancy (neutral, and +2) or a proton at each O, or a hydride beside each metal atom, relaxed, undid that and relaxed again, and kept any form that was over 0.04 eV lower with no O–O or metal–metal bond. A wider search can still find lower ones. A sputtered or ALD film isn't made so, and its structure may differ.", "known_errors": "At 34 sites r²SCAN's search was repeated with twice the effort and another seed. Of their 50 lowest barriers, 37 stayed within 0.05 eV. The rest moved by a median of 24%, and three several-fold, mostly as the defect began in another form. At the full cutoff and with opposite finite differences, 12 hops' r²SCAN prefactors moved by 0.08 of a decade (root mean square; 20%), but the harmonic approximation itself wasn't tested. Converged again in cells eight times as large, in r²SCAN at the lower cutoff, 61 barriers moved by 0.10 eV (root mean square; 12% of their mean), and most where the defect rearranges the film widely. Nine more had saddles whose filled level lay over r²SCAN's conduction edge or within 0.3 eV of it, and at least four of those ionised. Even with their electrons kept at the defect, the nine fell by 25% on average (17% in HSE06 at those structures), and two by over 75%. At the same structures, 31 r²SCAN barriers differed in VASP by 0.05 eV (root mean square; 6%). Against the RPA at the same structures, 36 barriers of defects with H were on average 12% lower in r²SCAN, and 7 to 8% in HSE06 and DD-PBE0, while HISS's scattered by 12%. For 24 of bare vacancies, the root mean square difference was 5% in HSE06 and DD-PBE0, 10% in r²SCAN and 14% in HISS. ", "lab_check": "We found no measured barrier or rate that is known to be this defect's, so these values are unchecked. Models of films' anneals and transistors' drift that were built on like calculations have missed their tests against measurements.", "cell": {"atoms": "In24 Ga24 Zn24 O96", "side_Å": 13.91, "film's_density_g/cm³": 4.75}, "site": "cell 2, site 127 (InGa2), an O that was chosen at random, apart from its cell's others", "charges": [{"charge": "+2", "start": {"vacant_O_site_in_the_perfect_film": {"its_metals_(and_how_many_O_each_has)": "Ga at 1.86 Å (4 O), Ga at 1.89 Å (4 O), In at 2.23 Å (5 O)", "Bader_charge_e": -1.32, "electron's_potential_energy_over_the_mean_at_O_eV": -0.29}}, "search": "11 relaxations at neighbouring places, 18 NEBs and 19 saddles", "hops": [{"hop": "the vacancy moves", "saddles_on_the_way": 1, "film's_change": {"furthest_move": "O by 1.80 Å", "move_over_0.5_Å": "5 O, 2 Zn and 2 In", "bonds_broken": "2 In–O and 3 Zn–O", "bonds_made": "4 In–O, 1 Ga–O and 1 Zn–O"}, "saddle": {"its_unstable_mode_moves_most": "O", "moving_O's_metals": "Ga at 1.75 Å (4 O), Zn at 1.87 Å (4 O)", "atoms_within_3.5_Å_of_the_moving_O_xyz": "O 0.00 0.00 0.00; Ga 0.88 1.05 -1.08; Zn 0.50 -0.64 1.68; O 0.27 2.82 -0.75; In 0.75 2.51 1.47; O 2.78 1.25 -0.74; O 2.48 -0.42 1.90; O -0.27 -2.39 2.05; O 0.48 1.12 2.96; O 0.96 1.08 -2.94", "imaginary_wavenumber_cm⁻¹": 123}, "end": {"metals_about_the_emptied_site": "InGaZn"}, "end_over_the_start_eV": {"r²SCAN": -0.37, "HSE06": -0.26, "DD-PBE0": -0.16, "HISS": -0.1, "HSE06, relaxed": -0.27}, "barrier_eV": {"r²SCAN": 0.41, "HSE06": 0.44, "DD-PBE0": 0.49, "HISS": 0.53, "HSE06, relaxed": 0.43}, "barrier's_range_across_methods": {"eV": 0.12, "percent_of_their_mean": 26}, "zero-point_change_eV": -0.03, "rates": {"100 °C": {"prefactor_THz": 16.0, "log10_of_the_rate_per_second": {"r²SCAN": 7.7, "HSE06": 7.3, "DD-PBE0": 6.6, "HISS": 6.1, "HSE06, relaxed": 7.3}, "range_in_decades": 1.6}, "250 °C": {"prefactor_THz": 15.0, "log10_of_the_rate_per_second": {"r²SCAN": 9.2, "HSE06": 8.9, "DD-PBE0": 8.5, "HISS": 8.1, "HSE06, relaxed": 9.0}, "range_in_decades": 1.2}, "400 °C": {"prefactor_THz": 14.0, "log10_of_the_rate_per_second": {"r²SCAN": 10.1, "HSE06": 9.9, "DD-PBE0": 9.5, "HISS": 9.2, "HSE06, relaxed": 9.9}, "range_in_decades": 0.9}}}, {"hop": "the vacancy moves", "saddles_on_the_way": 2, "film's_change": {"furthest_move": "O by 1.99 Å", "move_over_0.5_Å": "3 O and 1 Ga", "bonds_broken": "1 In–O and 2 Ga–O", "bonds_made": "1 Ga–O and 1 Zn–O"}, "saddle": {"its_unstable_mode_moves_most": "O", "moving_O's_metals": "Ga at 1.82 Å (4 O), In at 2.02 Å (4 O)", "atoms_within_3.5_Å_of_the_moving_O_xyz": "O 0.00 0.00 0.00; Ga 1.79 0.17 -0.32; In -1.67 0.22 -1.11; Zn -1.85 -0.73 1.98; O 2.49 -0.46 1.25; Ga -0.10 -2.61 -1.24; O 0.56 -2.82 0.51; O 1.95 1.66 -1.41; O -2.86 -0.65 0.35; O -0.97 -1.27 -2.50", "imaginary_wavenumber_cm⁻¹": 92}, "end": {"metals_about_the_emptied_site": "InGa2"}, "end_over_the_start_eV": {"r²SCAN": 0.45, "HSE06": 0.49, "DD-PBE0": 0.68, "HISS": 0.79, "HSE06, relaxed": 0.48}, "barrier_eV": {"r²SCAN": 0.78, "HSE06": 0.84, "DD-PBE0": 0.95, "HISS": 1.04, "HSE06, relaxed": 0.83}, "barrier's_range_across_methods": {"eV": 0.26, "percent_of_their_mean": 29}, "zero-point_change_eV": -0.05, "other_saddles_that_slow_it": [{"over_r²SCAN's_highest_eV": {"r²SCAN": -0.06, "HSE06": -0.02, "DD-PBE0": 0.01, "HISS": 0.04}, "imaginary_wavenumber_cm⁻¹": 108, "zero-point_change_eV": -0.07, "prefactor_THz": {"100 °C": 47.0, "250 °C": 35.0, "400 °C": 31.0}}], "rates": {"100 °C": {"prefactor_THz": 31.0, "log10_of_the_rate_per_second": {"r²SCAN": 2.9, "HSE06": 2.1, "DD-PBE0": 0.4, "HISS": -1.0, "HSE06, relaxed": 2.1}, "range_in_decades": 3.9}, "250 °C": {"prefactor_THz": 26.0, "log10_of_the_rate_per_second": {"r²SCAN": 5.8, "HSE06": 5.2, "DD-PBE0": 4.0, "HISS": 3.0, "HSE06, relaxed": 5.2}, "range_in_decades": 2.8}, "400 °C": {"prefactor_THz": 24.0, "log10_of_the_rate_per_second": {"r²SCAN": 7.4, "HSE06": 6.9, "DD-PBE0": 6.0, "HISS": 5.2, "HSE06, relaxed": 7.0}, "range_in_decades": 2.2}}, "notes": ["Its rates count the other saddle given too, while the barrier and the prefactor beside them are those of r²SCAN's highest alone. A height over it is from single points at both saddles, as the search left them, with spin tested only at a narrow gap. Relaxed HSE06 takes HSE06's."]}, {"hop": "the vacancy moves", "saddles_on_the_way": 2, "film's_change": {"furthest_move": "O by 2.36 Å", "move_over_0.5_Å": "3 O, 3 Zn and 1 Ga", "bonds_broken": "1 In–O, 1 Ga–O and 4 Zn–O", "bonds_made": "1 Ga–O and 1 Zn–O"}, "saddle": {"its_unstable_mode_moves_most": "O", "moving_O's_metals": "Zn at 1.88 Å (3 O), Zn at 1.94 Å (4 O), Zn at 2.04 Å (4 O)", "atoms_within_3.5_Å_of_the_moving_O_xyz": "O 0.00 0.00 0.00; Zn -1.66 0.10 0.88; Zn 1.12 -1.28 0.93; Zn 1.55 1.31 0.17; O 0.66 2.36 -1.20; O 2.51 0.02 1.14; O -2.15 1.78 0.12; Ga -1.24 2.21 -1.38; O 1.82 -2.35 -0.65; Ga 1.16 -1.79 -2.25; O 0.15 -2.76 1.64; O -2.43 -1.48 1.61; O 1.19 -0.26 -3.27; Zn 1.07 1.58 -2.92", "imaginary_wavenumber_cm⁻¹": 34}, "end": {"metals_about_the_emptied_site": "Zn4"}, "end_over_the_start_eV": {"r²SCAN": 0.14, "HSE06": 0.15, "DD-PBE0": 0.16, "HISS": 0.1, "HSE06, relaxed": 0.14}, "barrier_eV": {"r²SCAN": 0.92, "HSE06": 0.96, "DD-PBE0": 0.97, "HISS": 0.96}, "barrier's_range_across_methods": {"eV": 0.05, "percent_of_their_mean": 5}, "zero-point_change_eV": 0.01, "rates": {"100 °C": {"prefactor_THz": 9.1, "log10_of_the_rate_per_second": {"r²SCAN": 0.5, "HSE06": 0.0, "DD-PBE0": -0.2, "HISS": 0.0}, "range_in_decades": 0.7}, "250 °C": {"prefactor_THz": 10.0, "log10_of_the_rate_per_second": {"r²SCAN": 4.1, "HSE06": 3.8, "DD-PBE0": 3.7, "HISS": 3.7}, "range_in_decades": 0.5}, "400 °C": {"prefactor_THz": 11.0, "log10_of_the_rate_per_second": {"r²SCAN": 6.1, "HSE06": 5.8, "DD-PBE0": 5.8, "HISS": 5.8}, "range_in_decades": 0.4}}, "notes": ["At the saddle, a run in relaxed HSE06 failed."]}]}, {"charge": "0", "start": {"vacant_O_site_in_the_perfect_film": {"its_metals_(and_how_many_O_each_has)": "Ga at 1.86 Å (4 O), Ga at 1.89 Å (4 O), In at 2.23 Å (5 O)", "Bader_charge_e": -1.32, "electron's_potential_energy_over_the_mean_at_O_eV": -0.29}, "trapped_electrons": {"of_the_highest_filled_level": "Ga with 3 O has 23% (and gains 0.72 e), In with 4 O has 16% (and gains 0.45 e)", "closest_of_those_metals": "Ga–In at 2.81 Å, against 3.59 in the perfect film"}}, "search": "12 relaxations at neighbouring places, 25 NEBs and 29 saddles", "ionising": "It can give electrons to the conduction band. In r²SCAN the lowest such way found has its top 0.44 eV over the start. That is only an upper bound, and has no rate, since the band lies well over its true edge at this k-point. That way is lower than any hop that was found at this charge, so in r²SCAN it would probably ionise first.", "hops": [{"hop": "the vacancy moves", "saddles_on_the_way": 1, "film's_change": {"furthest_move": "O by 2.33 Å", "move_over_0.5_Å": "2 O, 1 Zn and 1 Ga", "bonds_broken": "1 In–O and 1 Zn–O", "bonds_made": "1 In–O and 1 Ga–O"}, "saddle": {"its_unstable_mode_moves_most": "O", "moving_O's_metals": "Ga at 1.87 Å (4 O), Zn at 1.99 Å (3 O), Ga at 2.09 Å (4 O), In at 2.60 Å (5 O)", "atoms_within_3.5_Å_of_the_moving_O_xyz": "O 0.00 0.00 0.00; Ga 0.23 -1.74 0.65; Zn 1.14 1.63 0.09; Ga -1.44 1.13 1.01; In 1.12 -1.10 -2.07; O 0.11 2.16 1.63; O -1.29 -2.54 0.05; O 1.87 -2.15 -0.27; O -2.04 1.99 -0.53; O 0.78 -2.37 2.26; O 1.34 2.82 -1.33; In 0.12 2.06 -2.81", "imaginary_wavenumber_cm⁻¹": 141}, "end": {"trapped_electrons": {"of_the_highest_filled_level": "Zn with 2 O has 22% (and gains 0.51 e), In with 4 O has 17% (and gains 0.59 e)", "closest_of_those_metals": "Zn–In at 2.73 Å, against 3.56 in the perfect film"}, "metals_about_the_emptied_site": "InGaZn"}, "end_over_the_start_eV": {"r²SCAN": -0.27, "HSE06": -0.3, "DD-PBE0": -0.32, "HISS": -0.3, "HSE06, relaxed": -0.31}, "barrier_eV": {"r²SCAN": 0.71, "HSE06": 0.96, "DD-PBE0": 1.27, "HISS": 1.38, "HSE06, relaxed": 0.97}, "barrier's_range_across_methods": {"eV": 0.67, "percent_of_their_mean": 63}, "zero-point_change_eV": -0.07, "rates": {"100 °C": {"prefactor_THz": 53.0, "log10_of_the_rate_per_second": {"HSE06": 0.7, "DD-PBE0": -3.4, "HISS": -4.9, "HSE06, relaxed": 0.7}, "range_in_decades": 5.6}, "250 °C": {"prefactor_THz": 40.0, "log10_of_the_rate_per_second": {"HSE06": 4.3, "DD-PBE0": 1.4, "HISS": 0.3, "HSE06, relaxed": 4.3}, "range_in_decades": 4.0}, "400 °C": {"prefactor_THz": 36.0, "log10_of_the_rate_per_second": {"HSE06": 6.3, "DD-PBE0": 4.0, "HISS": 3.2, "HSE06, relaxed": 6.3}, "range_in_decades": 3.1}}, "notes": ["At the saddle, in r²SCAN, the highest filled level lies over the conduction edge or within 0.3 eV of it, so in a larger cell the band may take its electrons."]}]}], "note_on_the_runs": "A run of rough relaxations has up to four, with the time of all and the steps of the longest.", "run_times": ["rough r²SCAN relaxations of a search, in our DFT code, 6 runs (167 atoms): 294 to 597 s each on 8 vCPUs (AMD EPYC).", "rough r²SCAN bands, with their saddles and descents, in our DFT code, 43 runs (167 atoms): 139 to 3,433 s each on 8 vCPUs (AMD EPYC, Intel Xeon).", "r²SCAN saddle search and single point, in our DFT code, 5 runs (167 atoms): 357 to 561 s each on 8 vCPUs (AMD EPYC, Intel Xeon).", "single points in HSE06, DD-PBE0, HISS, with the search for lower states, in our DFT code, 7 runs (167 atoms): 39 to 280 s each on one H200.", "HSE06 saddle search and single point, in our DFT code, 3 runs (167 atoms): 34 to 37 s each on one H200.", "r²SCAN relaxation and single point, in our DFT code, 4 runs (167 atoms): 261 to 355 s each on 8 vCPUs (AMD EPYC).", "HSE06 relaxation and single point, in our DFT code, 4 runs (167 atoms): 20 to 36 s each on one H200.", "the whole cell's rough r²SCAN force constants, by finite differences, in our DFT code, 6 runs (167 atoms): 199 to 265 s each on one H200.", "single points in HSE06, DD-PBE0, HISS, with the search for lower states, in our DFT code (167 atoms): 53 s on one H100.", "the whole cell's rough r²SCAN force constants, by finite differences, in our DFT code (167 atoms): 256 s on one H100.", "single points in r²SCAN, HSE06, DD-PBE0, HISS, with the search for lower states, in our DFT code, 2 runs (167 atoms): 45 to 56 s each on one H100."]}